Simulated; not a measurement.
{"formula": "Ra3NCl3", "space_group": "C2/m", "property": "orbital make-up of the electronic states", "method": {"name": "r²SCAN+rVV10, with Löwdin's projections of the states", "program": "our DFT code", "known_error": "In our tests on 61 crystals, our DFT code and VASP agreed within 0.05 eV on a centre and 1 point on a share nine times in ten, but another choice of orbitals often changes a share by 10 to 60% of itself, and typically moves a centre by 0.1 eV, or by 0.3 for an early metal's d and 0.7 for a metal's p."}, "notes": ["Our DFT code projects the states on free atoms' orbitals, made orthogonal by Löwdin's method, and our own script averages over energy, so counts and shares are approximate.", "A shell's centre is the mean energy of the middle 80% of its filled states, over all its element's atoms, and its marks are the means around their 10% and 90% points. Its count includes its share of the bonds, so a formally empty shell has one too.", "What a shell has below the lowest energy that is counted, as in the 2s bands of N, O and F, is left out, so its count can be short.", "Energies are from the valence-band top, and states are counted down to −12 eV. A shell may have gaps between its marks, so its centre is a mean and needn't be a level. Weight in a distant band can pull a mark far out, and the centre too.", "The shares of the highest filled and the lowest empty state are means over any states that are degenerate with them. Those within 0.3 eV can differ, since a flatter band nearby can outweigh that state.", "The empty d shell of Ra is projected on for the shares, and not for the counts.", "The d shell of Ra is wide enough to take in part of the neighbours' states, so its weight in the filled states can be too high.", "The values leave out spin–orbit coupling.", "The remaining notes are on the crystal's structure and ground state.", "Nearly all the compounds of Ra from which the hull is built are copies of like elements' compounds, so a missing competing phase is likelier than usual.", "The gap in r²SCAN+rVV10 is typically 20 to 30% too narrow, by our tests."], "caution": "Some of these results are doubtful; see the notes after them.", "structure": {"cell": {"a": 8.994, "b": 13.755, "c": 8.003, "beta": 100.45}, "sites": [["Ra", "4i", 0.1069, 0, 0.3165], ["Ra", "8j", 0.1976, 0.3525, 0.2231], ["N", "4i", 0.1796, 0, 0.6485], ["Cl", "4g", 0, 0.1645, 0], ["Cl", "4h", 0, 0.2503, 0.5], ["Cl", "4i", 0.3952, 0, 0.1406]], "relaxed_in": "r²SCAN+rVV10", "starting_structure": "a guess, made by putting other elements into another crystal's structure, with its cell estimated from like compounds, by learned potentials and a fit to DFT's volumes"}, "values": {"filled_shells": {"N 2p": {"electrons_per_atom": 5.0, "centre_eV": -0.25, "lower_mark_eV": -3.0, "upper_mark_eV": -0.1}, "Cl 3p": {"electrons_per_atom": 5.8, "centre_eV": -4.31, "lower_mark_eV": -4.8, "upper_mark_eV": -3.8}}, "shares_within_0.3_eV_of_the_valence_band_top_percent": {"N 2p": 65, "Ra 6d": 22, "Cl 3p": 3, "the rest": 10}, "shares_within_0.3_eV_of_the_conduction_band_bottom_percent": {"Ra 6d": 11, "Cl 3p": 2, "N 2p": 2, "the rest": 85}, "shares_of_the_highest_filled_state_percent": {"N 2p": 63, "Ra 6d": 19, "Cl 3p": 7, "the rest": 11}, "shares_of_the_lowest_empty_state_percent": {"Ra 6d": 9, "N 2p": 1, "the rest": 89}}, "ground_state": {"method": "r²SCAN+rVV10", "program": "our DFT code", "energy_above_hull_meV_per_atom": 75, "magnetic_order": "none"}, "notes_on_the_results": {"notes": ["The rest of the states lies in shells that aren't named, such as most elements' outer s, or in no orbital, as between the atoms. At the conduction-band bottom it is so large that the named shells are a poor description. Most metals' empty p shells aren't projected on, so their neighbours' counts and shares take in part of that weight."]}, "run_times": {"this_property": ["Our DFT code, r²SCAN+rVV10 single point with density of states, 2 runs (14 atoms, 4×4×4 k-mesh, 448-point k-mesh for the density of states): 36 to 39 s each on 16 vCPUs (AMD EPYC).", "Of these, the runs added for the analysis of the shells (methods run: r²SCAN+rVV10) used 9.6 vCPU-minutes.", "Of these, the runs added for the analysis of the band edges (methods run: r²SCAN+rVV10) used 10 vCPU-minutes.", "A calculation may also rest on runs that weren't added for it."]}}